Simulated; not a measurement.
{"material": "amorphous As₃₇Ga₈Te₅₅", "family": "chalcogenide glasses", "design": {"Ge": 0, "As": 37, "Sb": 0, "Si": 0, "Ga": 8, "chalcogens": {"Te": 100}}, "nominal_atomic_percent": {"As": 37, "Ga": 8, "Te": 55.0}, "method": "One small cell of this glass, which a learned potential quenched from the melt. r²SCAN-D3 in the DFT code relaxed the atoms without spin, in a cell whose volume the potential had set, and HSE06 was run on the result. A gap lies between a cell's highest filled and lowest empty levels at Γ. The gap without tail states leaves about four orbitals per hundred atoms out of each band. The formation energy is from the elements' crystals, with no correction. The quench is many orders of magnitude faster than any real melt's, and the glass has no hydrogen or pores, so a deposited film may be denser or lighter. This composition may crystallise or unmix when it is really melted. In tests r²SCAN-D3 lowered the potential's resting cells by 20 to 75 meV/atom, so the potential's structures are approximate.", "check_against_measurements": "None of these values has been checked against measurements.", "atoms_in_the_cell": {"As": 30, "Ga": 6, "Te": 44}, "shows_crystalline_order": false, "formation_energy_ev_per_atom": 0.024, "r2scan_gap_ev": 0.805, "r2scan_gap_without_tail_states_ev": 1.189, "hse06_gap_ev": 1.131, "hse06_gap_without_tail_states_ev": 1.525, "relaxation": {"converged": true, "steps": 11, "energy_change_ev": -2.773, "largest_force_left_ev_per_angstrom": 0.045}, "structure_from_the_learned_potential": {"cubic_cell_side_angstrom": 13.739, "positions_angstrom": {"As": [[13.727, 0.472, 7.505], [6.298, 8.008, 4.968], [2.933, 2.901, 13.492], [7.273, 11.822, 5.986], [1.546, 12.185, 9.712], [12.064, 5.632, 4.331], [11.123, 8.442, 0.643], [3.509, 7.198, 2.788], [8.213, 3.273, 11.01], [1.874, 13.654, 3.909], [3.771, 12.232, 10.922], [12.356, 9.092, 4.579], [12.419, 8.94, 12.328], [10.927, 12.522, 5.791], [4.581, 10.103, 11.848], [9.077, 11.629, 9.049], [4.392, 9.363, 1.983], [5.248, 1.178, 2.349], [0.191, 7.084, 12.846], [11.469, 11.9, 9.671], [5.597, 5.949, 2.07], [0.758, 3.465, 4.991], [3.907, 7.337, 5.24], [7.234, 5.907, 3.987], [9.44, 10.739, 6.706], [6.849, 1.213, 10.53], [9.027, 1.647, 1.058], [1.058, 2.104, 2.938], [12.313, 10.082, 8.206], [11.346, 0.078, 8.082]], "Ga": [[4.388, 4.358, 10.167], [4.828, 9.515, 8.039], [8.448, 11.268, 12.498], [0.295, 10.701, 13.165], [11.064, 4.61, 1.077], [7.436, 3.785, 7.426]], "Te": [[13.42, 11.582, 1.845], [10.234, 6.624, 8.505], [3.468, 13.027, 1.903], [9.564, 6.427, 13.595], [5.358, 1.67, 13.433], [7.696, 1.226, 7.995], [5.799, 4.231, 5.421], [6.941, 10.392, 3.809], [0.615, 9.172, 2.809], [11.493, 2.225, 9.916], [3.205, 3.478, 2.336], [12.969, 6.332, 8.833], [3.749, 7.953, 9.907], [2.751, 2.805, 6.657], [6.42, 8.104, 0.857], [10.246, 7.52, 3.923], [13.378, 11.455, 6.172], [9.17, 13.677, 11.683], [7.144, 3.966, 13.318], [7.051, 8.187, 7.423], [12.871, 5.183, 11.444], [8.175, 0.365, 4.931], [3.459, 5.223, 12.462], [3.214, 9.735, 5.972], [13.263, 5.8, 1.918], [2.67, 9.368, 13.545], [6.891, 5.196, 9.662], [9.643, 3.378, 2.957], [0.445, 2.366, 9.376], [5.402, 11.926, 8.902], [6.033, 11.785, 13.394], [8.637, 9.525, 10.568], [11.431, 0.475, 1.199], [0.435, 13.013, 11.927], [4.15, 1.809, 9.799], [7.679, 13.311, 2.166], [12.529, 1.864, 5.592], [3.846, 0.523, 5.528], [13.707, 7.176, 5.758], [9.729, 10.629, 0.942], [2.943, 5.667, 8.399], [0.819, 9.664, 9.559], [9.854, 4.57, 6.714], [12.212, 2.666, 13.415]]}}, "structure_relaxed_by_dft": {"cubic_cell_side_angstrom": 13.739, "positions_angstrom": {"As": [[0.079, 0.439, 7.574], [6.333, 7.974, 4.818], [2.797, 3.065, 13.159], [7.394, 11.511, 5.883], [1.335, 12.289, 9.906], [11.43, 5.25, 4.759], [11.015, 8.344, 0.756], [3.376, 7.148, 2.643], [8.095, 3.192, 11.042], [2.082, 0.068, 4.154], [3.626, 12.542, 10.754], [12.159, 8.919, 4.761], [12.49, 8.779, 12.598], [11.108, 12.5, 5.956], [4.414, 10.4, 11.709], [9.095, 11.647, 8.977], [4.149, 9.389, 1.799], [5.018, 1.537, 2.268], [0.312, 6.957, 13.291], [11.415, 11.934, 9.772], [5.469, 5.903, 1.96], [0.679, 3.515, 4.961], [3.915, 7.416, 5.047], [7.268, 5.88, 3.722], [9.598, 10.692, 6.707], [6.897, 1.109, 10.33], [9.229, 1.559, 0.899], [0.914, 2.011, 3.079], [12.349, 9.995, 8.557], [11.448, 0.037, 8.148]], "Ga": [[4.362, 4.551, 9.982], [4.764, 9.611, 7.932], [8.349, 11.183, 12.412], [0.19, 10.645, 13.456], [10.747, 4.742, 0.936], [7.796, 3.907, 7.42]], "Te": [[0.085, 11.563, 2.189], [10.586, 6.655, 8.754], [3.393, 13.182, 1.993], [9.475, 6.526, 13.271], [5.134, 1.599, 13.226], [8.065, 1.327, 7.968], [6.119, 4.294, 5.453], [7.281, 10.157, 3.61], [0.43, 8.982, 3.049], [11.446, 2.086, 10.379], [2.985, 3.436, 2.073], [13.454, 6.357, 8.938], [4.07, 8.069, 9.955], [2.509, 2.843, 6.852], [6.265, 8.196, 0.798], [10.02, 7.317, 4.174], [13.334, 11.177, 6.414], [9.025, 13.693, 11.902], [6.923, 3.678, 13.359], [7.04, 8.346, 7.264], [13.464, 5.167, 11.464], [7.728, 0.235, 4.866], [3.748, 5.351, 12.465], [3.234, 9.796, 5.806], [13.093, 5.652, 1.664], [2.634, 9.255, 13.309], [7.04, 5.219, 9.656], [9.441, 3.468, 2.825], [0.365, 2.259, 9.505], [5.09, 12.13, 8.618], [5.951, 11.426, 13.56], [8.533, 9.517, 10.392], [11.641, 0.499, 1.016], [0.45, 12.942, 12.276], [4.231, 2.019, 9.535], [7.639, 13.513, 2.044], [12.571, 1.745, 5.525], [4.171, 1.311, 5.206], [13.466, 6.802, 5.628], [9.819, 10.659, 0.788], [2.986, 6.042, 8.323], [0.96, 9.686, 9.68], [10.493, 4.362, 7.257], [12.124, 2.74, 13.205]]}}, "run_times": ["a learned potential's quench at 0.5 K/ps in LAMMPS, 4 melts to a run, 4 runs (400 atoms): 5,385 to 5,628 s each on 4 vCPUs (AMD EPYC, Intel Xeon).", "a learned potential's quench of 6 small cells in LAMMPS (80 atoms): 186 s on 4 vCPUs (Intel Xeon).", "r²SCAN-D3 relaxation, 6 runs (80 atoms): 170 to 1,170 s each on 16 vCPUs (AMD EPYC).", "r²SCAN-D3 single point, 6 runs (80 atoms): 10 to 23 s each on 16 vCPUs (AMD EPYC).", "HSE06 single point, 6 runs (80 atoms): 28 to 42 s each on 16 vCPUs (AMD EPYC)."]}